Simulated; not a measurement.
{"series": "Ordered monolayers: R–SH → RS* + ½ H₂; bare CoSi₂(111), ending in a Si–Co–Si trilayer; 3.28 molecules per nm²", "what_changes": "the tail", "about": "These values are gathered from the members' own records, and the series may have further members that aren't given here. A pair of members is compared in the methods that have both. The methods disagree on it if two put it in opposite orders, each by more than any stated margin, and it's otherwise too close to tell if one is within that margin. Signs are counted likewise. A percentage is null where the mean size is within the margin. Agreement between methods doesn't show that they're right.", "quantities": [{"quantity": "the energy of the equation, per molecule, in eV", "methods_and_checks": ["Plane-wave PAW DFT in VASP 6.6.1, at 0 K with no vibrations. rev-vdW-DF2 relaxed the structures, and r²SCAN+rVV10, optB88-vdW and BEEF-vdW are single points on those. These calculations missed our marks against measured monolayers, as their changes of work function are off by 69 to 87%, mostly too negative, and their energies are unchecked. A second, harder search of 55 random layers found a packing over 0.1 eV lower for 3 of them, by up to 0.3 eV (16%). It moved their changes of work function, which depend strongly on the packing, by about 0.14 eV (12%) on average, and by up to 1.6 eV."], "members": [{"member": "R = butyl", "rev-vdW-DF2": -1.69, "r²SCAN+rVV10": -1.85, "optB88-vdW": -1.7, "BEEF-vdW": -1.35}, {"member": "R = phenyl", "rev-vdW-DF2": -1.61, "r²SCAN+rVV10": -1.75, "optB88-vdW": -1.64, "BEEF-vdW": -1.24}, {"member": "R = octyl", "rev-vdW-DF2": -2.04, "r²SCAN+rVV10": -2.19, "optB88-vdW": -2.19, "BEEF-vdW": -1.63}, {"member": "R = 1H,1H,2H,2H-perfluorodecyl", "rev-vdW-DF2": -2.0, "r²SCAN+rVV10": -2.34, "optB88-vdW": -2.37, "BEEF-vdW": -1.88}, {"member": "R = dodecyl", "rev-vdW-DF2": -2.32, "r²SCAN+rVV10": -2.45, "optB88-vdW": -2.6, "BEEF-vdW": -1.92}, {"member": "R = octadecyl", "note": "optB88-vdW gave no energy, since one of its runs didn't converge or stopped.", "rev-vdW-DF2": -2.92, "r²SCAN+rVV10": -3.07, "BEEF-vdW": -2.35}], "agreement": {"margin": 0.1, "all methods": {"on_each_member's_sign": {"agree": 6, "disagree": 0}, "on_each_pair's_order": {"agree": 12, "disagree": 0, "too_close_to_tell": 3}}, "r²SCAN+rVV10 against rev-vdW-DF2": {"on_each_member's_sign": {"agree": 6, "disagree": 0}, "on_each_pair's_order": {"agree": 13, "disagree": 0, "too_close_to_tell": 2}, "mean_difference": -0.178, "mean_absolute_difference_as_percent_of_the_mean_size": 8.5, "mean_absolute_difference_in_changes_between_members_as_percent_of_their_mean_size": 13.1}, "BEEF-vdW against rev-vdW-DF2": {"on_each_member's_sign": {"agree": 6, "disagree": 0}, "on_each_pair's_order": {"agree": 12, "disagree": 0, "too_close_to_tell": 3}, "mean_difference": 0.368, "mean_absolute_difference_as_percent_of_the_mean_size": 17.6, "mean_absolute_difference_in_changes_between_members_as_percent_of_their_mean_size": 29.4}, "optB88-vdW against rev-vdW-DF2": {"on_each_member's_sign": {"agree": 5, "disagree": 0}, "on_each_pair's_order": {"agree": 8, "disagree": 0, "too_close_to_tell": 2}, "mean_difference": -0.168, "mean_absolute_difference_as_percent_of_the_mean_size": 8.7, "mean_absolute_difference_in_changes_between_members_as_percent_of_their_mean_size": 54.8}}}, {"quantity": "the change of work function, in eV", "methods_and_checks": ["Plane-wave PAW DFT in VASP 6.6.1, at 0 K with no vibrations. rev-vdW-DF2 relaxed the structures, and r²SCAN+rVV10, optB88-vdW and BEEF-vdW are single points on those. These calculations missed our marks against measured monolayers, as their changes of work function are off by 69 to 87%, mostly too negative, and their energies are unchecked. A second, harder search of 55 random layers found a packing over 0.1 eV lower for 3 of them, by up to 0.3 eV (16%). It moved their changes of work function, which depend strongly on the packing, by about 0.14 eV (12%) on average, and by up to 1.6 eV."], "members": [{"member": "R = butyl", "rev-vdW-DF2": -1.52, "r²SCAN+rVV10": -1.62, "optB88-vdW": -1.48, "BEEF-vdW": -1.47}, {"member": "R = phenyl", "rev-vdW-DF2": -1.47, "r²SCAN+rVV10": -1.6, "optB88-vdW": -1.43, "BEEF-vdW": -1.43}, {"member": "R = octyl", "rev-vdW-DF2": -1.59, "r²SCAN+rVV10": -1.7, "optB88-vdW": -1.55, "BEEF-vdW": -1.54}, {"member": "R = 1H,1H,2H,2H-perfluorodecyl", "rev-vdW-DF2": -0.08, "r²SCAN+rVV10": -0.19, "optB88-vdW": -0.05, "BEEF-vdW": -0.02}, {"member": "R = dodecyl", "rev-vdW-DF2": -1.53, "r²SCAN+rVV10": -1.65, "optB88-vdW": -1.52, "BEEF-vdW": -1.5}, {"member": "R = octadecyl", "note": "optB88-vdW gave no energy, since one of its runs didn't converge or stopped.", "rev-vdW-DF2": -1.59, "r²SCAN+rVV10": -1.71, "BEEF-vdW": -1.54}], "agreement": {"margin": 0.3, "all methods": {"on_each_member's_sign": {"agree": 5, "disagree": 0, "too_close_to_tell": 1}, "on_each_pair's_order": {"agree": 5, "disagree": 0, "too_close_to_tell": 10}}, "r²SCAN+rVV10 against rev-vdW-DF2": {"on_each_member's_sign": {"agree": 5, "disagree": 0, "too_close_to_tell": 1}, "on_each_pair's_order": {"agree": 5, "disagree": 0, "too_close_to_tell": 10}, "mean_difference": -0.115, "mean_absolute_difference_as_percent_of_the_mean_size": 8.9, "mean_absolute_difference_in_changes_between_members_as_percent_of_their_mean_size": 2.4}, "BEEF-vdW against rev-vdW-DF2": {"on_each_member's_sign": {"agree": 5, "disagree": 0, "too_close_to_tell": 1}, "on_each_pair's_order": {"agree": 5, "disagree": 0, "too_close_to_tell": 10}, "mean_difference": 0.0467, "mean_absolute_difference_as_percent_of_the_mean_size": 3.6, "mean_absolute_difference_in_changes_between_members_as_percent_of_their_mean_size": 2.3}, "optB88-vdW against rev-vdW-DF2": {"on_each_member's_sign": {"agree": 4, "disagree": 0, "too_close_to_tell": 1}, "on_each_pair's_order": {"agree": 4, "disagree": 0, "too_close_to_tell": 6}, "mean_difference": 0.032, "mean_absolute_difference_as_percent_of_the_mean_size": 2.6, "mean_absolute_difference_in_changes_between_members_as_percent_of_their_mean_size": 2.3}}}]}